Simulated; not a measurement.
{"what": "One Ar atom of 25 eV hits hydroxylated monoclinic HfO₂(-111), with 2.3 terminal OH and 2.3 bridging OH per nm², after 4.6 exchanges per nm² of OH for F, along the normal, as an ion from a plasma would", "aimed_at": "point 1 of an evenly scattered sequence", "series": "Other records change one of the energy, the projectile, the angle, the aim and the surface.", "method": "Born–Oppenheimer dynamics on r²SCAN forces from plane-wave PAW DFT in VASP, at a cutoff of 400 eV, with the PAW files H_GW, O_GW_new, Hf_sv_GW, F_GW_new and Ar_GW, the Γ point, Gaussian smearing of 0.08 eV and no dipole correction. Our script moved the atoms by velocity Verlet, with a varying time step. The slab was relaxed in r²SCAN, to forces of 0.04 eV/Å, and starts at rest, with no thermal or zero-point motion. The Ar arrives as a neutral atom with 25 eV far from the surface, and stands for an ion that has been neutralised on its way in. The atoms at the slab's back are on weak springs, with friction and a mass of at least 16 daltons, so that they take up the shock as a deep solid would. Atoms over 4.6 Å to the side of the first contact have a weaker friction, which takes up what would have spread sideways, unless the projectile has touched them or they're off their sites. Spin-polarised states are tried as atoms come loose. They're also tried every 70 steps while a bond is broken. If a trial's state is lower, and the atom or group that gains the moment is loose, that gets the difference back as motion, having been pulled back by too high a state. Otherwise the difference is lost. Whatever comes clear of the slab is taken out of the cell, and its energy is corrected for the rest of its way by calculating it and the slab apart. The run ends 60 fs after the last atom had 1 eV or was on its way out, or at a limit of time or steps. It goes on for up to 510 fs after the hardest collision while a halogen, or a projectile heavier than He, is driven in and most of the energy is potential, since it may then rebound. If a bond has changed, an atom other than H is over 2 Å from its place, or the slab has gained or lost an atom, it's then relaxed with its back held, which is a sudden quench.", "surface": "The slab was cut from the bulk crystal, with 3 trilayers, of which the lowest is held. Water was split on it, at places that were sought with the learned potential PET-MAD and ranked in r²SCAN+rVV10. Its back has the same ending, which is held too. A terminal OH can lean over to bridge two Hf at almost no change of energy, so an adsorbate can move it. On the like face of ZrO₂ every OH is bridging. The modified layer is the lowest of 10,182 structures that a search on learned potentials tried, of which r²SCAN+rVV10 in our DFT code relaxed and ranked the best. It needn't be the form that a plasma leaves. For this impact it was thickened by 3.2 Å of its crystal. The cell is Hf₄₈O₉₆F₆H₆, over 131 Å², and 13.5 Å thick. Here only 39 atoms count as its back, and the rest are free. Before the impact, as judged by distance, 6 of the cell's 6 F atoms are already bonded to the host.", "known_errors": "This is one trajectory, and no yield or mean. The first collision changes smoothly with the aim and the energy, but what leaves and what damage stays can change wholly with a shift of a few tenths of an Å, as a real surface's vibrations would bring. The surface is undamaged, where one under a plasma is soon disordered. The electrons stay in their ground state, so an ion's neutralisation energy and any heating of the electrons are left out. Along the part of its path that lies no more than 1 Å outside the slab, Lindhard and Scharff's formula puts the projectile's loss to them at 1.7 eV (7% of its energy), which is only a rough guide for so slow an atom, and ignores the slab's gap, which should lessen it. The usual cells' sizes and frictions were tested with the learned potential NEP89 and a ZBL repulsion, on 780 impacts of Ar at 25 to 75 eV on 13 surfaces, against cells of about 800 to 1,500 atoms, which for the amorphous ones were wider but no deeper. The projectile's fate was the same in 97%, and the energy that it kept differed by a mean 0.4% of the impact's. Where either cell lost an atom off its top, both lost as many in about 70%. The counts of broken bonds differed by 28% of their mean. This sort of impact hasn't been checked against measurements.", "depths": "Depths count down from the host's top, which is the highest atom of its own elements in the slab at rest, outside any loose molecule, and are negative above that. Bonds are judged by distance.", "first_atoms_near_the_line_of_flight_in_r²SCAN": [{"atom": "O", "depth_Å": 0.22, "off_the_line_by_Å": 1.81, "bonded_to": "3 Hf", "its_shortest_bond_Å": 2.06, "Bader_charge_e": -1.31}, {"atom": "O", "depth_Å": 0.97, "off_the_line_by_Å": 0.91, "bonded_to": "3 Hf", "its_shortest_bond_Å": 2.03, "Bader_charge_e": -1.29}, {"atom": "Hf", "depth_Å": 0.71, "off_the_line_by_Å": 1.43, "bonded_to": "6 O", "its_shortest_bond_Å": 1.98, "Bader_charge_e": 2.61}, {"atom": "O", "depth_Å": 2.65, "off_the_line_by_Å": 1.75, "bonded_to": "3 Hf", "its_shortest_bond_Å": 1.98, "Bader_charge_e": -1.28}], "outcome_in_r²SCAN": "The Ar is reflected, and keeps 3.59 eV (14.4% of its energy). Nothing else leaves within 245 fs. Once relaxed, the slab's remaining atoms are within 0.6 Å of their places, and no bond between them is broken or new.", "the_trajectory_in_r²SCAN": {"fs": 245, "steps": 107, "the_projectile's_greatest_depth_Å": 0.03, "its_closest_approaches_Å": {"F": 2.06, "Hf": 1.79, "O": 1.76}, "what_came_clear": [{"what": "Ar", "through": "the top", "clear_after_fs": 177, "kinetic_energy_far_away_eV": 3.59, "degrees_from_the_normal": 9, "turned_by_degrees": 171, "cost_of_the_rest_of_its_way_when_taken_out_eV": 0.02}], "greatest_kinetic_energy_of_one_of_the_slab's_atoms_eV": {"O": {"in_the_trajectory": 5.79, "from_a_head-on_collision_of_two_free_atoms": 20.42}, "Hf": {"in_the_trajectory": 3.23, "from_a_head-on_collision_of_two_free_atoms": 14.94}, "F": {"in_the_trajectory": 1.07, "from_a_head-on_collision_of_two_free_atoms": 21.84}}, "where_the_energy_is_at_the_end_eV": {"the_motion_of_all_that_left": 3.59, "the_motion_of_all_that_stayed": 8.66, "potential_energy": 9.46, "taken_up_by_friction": 3.69, "lost_by_the_total's_error": -0.4}, "some_steps": {"columns": ["fs", "the projectile's depth, Å", "its kinetic energy, eV", "its nearest atom, Å", "the slab's kinetic energy, eV", "the potential energy, eV"], "rows": [[1.2, -3.47, 25.03, "F 3.71", 0.0, -0.03], [7.1, -2.82, 25.06, "F 3.23", 0.0, -0.05], [13.0, -2.17, 24.98, "F 2.81", 0.0, 0.04], [18.9, -1.53, 24.16, "F 2.50", 0.02, 0.85], [24.9, -0.9, 20.08, "O 2.11", 0.22, 4.7], [32.8, -0.27, 6.9, "O 1.76", 3.53, 14.63], [45.9, 0.02, 4.6, "F 2.13", 9.57, 10.84], [87.1, -0.86, 2.72, "F 2.38", 8.84, 13.34], [120.0, -2.16, 3.58, "F 3.11", 6.99, 13.97], [135.0, -2.78, 3.62, "F 3.26", 6.9, 13.81], [165.0, -4.02, 3.61, "F 3.36", 9.76, 10.41], [206.1, null, null, null, 10.27, 8.99]]}}, "the_hardest_collision": {"about": "The step with the greatest force on the projectile, before anything had left. Its potential energy counts from the slab at rest and the projectile far away, and is a single point in each method on r²SCAN's structures.", "fs": 32.8, "depth_Å": -0.27, "nearest_atom": "O", "distance_Å": 1.76, "r²SCAN_force_eV_per_Å": 34.2, "the_projectile's_kinetic_energy_eV": 6.9, "potential_energy_eV": {"r²SCAN": 14.63, "r²SCAN+rVV10": 14.4, "PBEsol": 13.76, "RPBE": 15.49}, "the_methods'_spread": "1.73 eV, which is 7% of the impact's energy", "potential_energy_in_tests_eV": {"r²SCAN with a cutoff of 600 eV": 14.59}}, "afterwards": {"about": "The slab was relaxed in r²SCAN to forces of 0.04 eV/Å, which can leave a few tenths of an eV of strain. The lasting energy is that of this slab, and of each atom or group that was taken out, relaxed and at rest, over the untouched slab's and the free projectile's. The other methods' are single points on r²SCAN's structures.", "lasting_energy_eV (negative is downhill)": {"r²SCAN": 0.0, "r²SCAN+rVV10": 0.0, "PBEsol": 0.0, "RPBE": 0.0}, "methods_on_its_sign": "too near zero to tell"}, "starting_structure": {"about": "36 atoms at and beneath the first contact, relaxed in r²SCAN. All places are in Cartesian Å, with x and y from the aim, and z from the host's top. The line of flight crosses x = y = 0 at z = 2.80.", "cell": [[11.87, 0.0, 0.0], [-4.945, 11.033, 0.0], [0.0, 0.0, 27.5]], "r²SCAN_gap_on_these_k-points_eV": 4.77, "atoms": ["F 2.67 -0.98 0.80", "F -2.94 2.70 0.80", "F 1.01 2.06 0.56", "O -2.33 -2.46 0.00", "O 3.94 1.22 0.00", "O -1.67 4.90 0.00", "O -1.49 1.03 -0.22", "O 4.11 -2.64 -0.22", "O 0.14 -2.69 -0.27", "O 0.80 4.67 -0.27", "Hf -0.69 3.01 -0.37", "Hf -1.35 -4.34 -0.37", "Hf 4.92 -0.66 -0.37", "Hf -1.09 -0.93 -0.71", "Hf 2.03 -2.11 -0.80", "Hf -3.58 1.56 -0.80", "O 0.86 -0.31 -0.97", "Hf 2.15 1.25 -1.05", "Hf -4.11 -2.43 -1.05", "O -3.20 -0.45 -1.40", "O 3.06 3.23 -1.40", "O 2.40 -4.13 -1.40", "O -2.30 3.12 -1.70", "O 3.31 -0.56 -1.70", "O 0.42 2.34 -1.92", "O -0.24 -5.01 -1.92", "O -1.15 -1.32 -2.65", "O 1.61 -2.19 -2.99", "O -4.00 1.49 -2.99", "O 2.39 1.35 -3.18", "Hf -2.86 -0.36 -3.53", "O -1.58 1.22 -3.71", "Hf 2.89 -0.64 -3.81", "Hf 0.35 1.84 -3.93", "Hf -0.15 -2.15 -4.25", "O 0.84 -0.17 -4.56"]}, "run_times": ["r²SCAN relaxation in VASP (156 atoms): 1,790 s on 32 vCPUs (AMD EPYC).", "single points of a free atom or molecule in VASP, in several spin states (r²SCAN), 2 runs (1 atoms): 32 to 34 s each on 16 vCPUs (AMD EPYC, Intel Xeon).", "a leg of a r²SCAN trajectory in VASP, 3 runs (157 atoms): 3,627 to 7,524 s each on 32 vCPUs (AMD EPYC, Intel Xeon).", "single points in VASP (r²SCAN, r²SCAN+rVV10, PBEsol, RPBE), 3 runs (156 to 157 atoms): 511 to 672 s each on 32 vCPUs (AMD EPYC, Intel Xeon).", "single points of a free atom or molecule in VASP, in several spin states (r²SCAN, r²SCAN+rVV10, PBEsol, RPBE) (1 atoms): 54 s on 16 vCPUs (AMD EPYC).", "r²SCAN relaxation in VASP, after an impact (156 atoms): 3,317 s on 32 vCPUs (Intel Xeon).", "r²SCAN single point in VASP, with Bader's charges by critic2 (156 atoms): 436 s on 32 vCPUs (AMD EPYC).", "single point in VASP (r²SCAN), 2 runs (156 to 157 atoms): 632 to 1,069 s each on 32 vCPUs (AMD EPYC, Intel Xeon)."]}